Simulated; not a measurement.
{"material": "F-43m BN(110) on I-42d AgInTe₂(110)", "family": "junctions of semiconductors and insulators", "design": {"substrate": "AgInTe2", "film": "BN F-43m", "fit": 1}, "method": "One abrupt interface between two stoichiometric slabs in vacuum, at 0 K, with the film strained to the substrate. Indices are on the axes of each space group's standard setting. Each crystal was relaxed beforehand in r²SCAN+rVV10 in VASP. The learned potential PET-MAD ranked its faces and endings, and with D3 chose the arrangement, and but for magnetic metals and some other magnets set the film's thinning and inner displacements and each slab's far face, which DFT holds as they are. r²SCAN+rVV10 in our DFT code (PAW, 480 eV, dipole correction) relaxed up to 6 Å on each side of the interface, and the same atoms of each slab alone, for up to three pairs of endings. The values are those of the pair with the highest work of separation less the cost of its two cuts, which is the potential's less what the bare slabs gain in DFT. Band edges are those of the unstrained bulk crystals in HSE06, plus any spin–orbit shift from r²SCAN in VASP, lined up by the atoms' potentials in each slab's middle, and followed to the interface along any field there.", "check_against_measurements": {"summary": "The valence offsets were compared with published measurements on 103 pairs, whatever face was measured, and the conduction offsets on 40, many of them derived from measured gaps. They were 0.91 and 0.93 eV off (root mean square). Half of the valence offsets were within 0.38 eV, but 19 missed by over 1 eV, and the worst by 3.9 eV. Sorted afterwards, those with a face that is said to be made neutral by a partly filled plane, or with a warning of a field, did no better than predicting no change, and those with a gap of over 6 eV were about 1.2 eV off. The work and the dipole are unchecked. About a fifth of the library was added after this comparison: most of its magnets, ordered alloys and semimetals, every crystal of over 24 atoms, and those with Pr, Nd or a noble gas.", "properties": {"valence offset": {"bar": "missed, with a mean error in a change of 0.92 eV, against a bar of 0.35 and 1.76 for predicting no change", "least_change_taken_as_resolved": "0.95 eV"}, "conduction offset": {"bar": "missed, with a mean error in a change of 0.70 eV, against a bar of 0.35 and 1.42 for predicting no change", "least_change_taken_as_resolved": "0.95 eV"}}}, "known_limit": "Our DFT code often warns that a k-mesh, which is shifted off Γ, lacks the crystal's symmetry. For 107 bulk crystals with that warning, the HSE06 gaps were within 0.1 eV of VASP's. Its effect on the slabs is untested.", "warnings": ["Nothing tests how far the two crystals would react in time, or whether this interface could be grown. Other faces, endings or oxygen contents can give very different values."], "substrate": {"formula": "AgInTe2", "space_group": "I-42d", "lattice_lengths_A": [6.496, 6.496, 12.691], "face": "(110)", "cells_in_the_ending": 1, "outer_planes_before_relaxing": "AgInTe₂, AgInTe₂ at 2.3 Å", "on_the_relaxed_bare_face": "each element's outermost atom lies at a depth of 0.0 Å for Te, 1.2 Å for In and 1.2 Å for Ag", "hse06_gap_eV": 0.8, "r2scan_rvv10_gap_without_spin_orbit_coupling_eV": 0.55, "spin_orbit_coupling_included": true, "bare_ionisation_energy_eV": 5.24, "bare_electron_affinity_eV": 4.44}, "film": {"formula": "BN", "space_group": "F-43m", "lattice_lengths_A": [3.611, 3.611, 3.611], "face": "(110)", "cells_in_the_ending": 1, "outer_planes_before_relaxing": "BN, BN at 1.3 Å, BN at 2.6 Å", "on_the_relaxed_bare_face": "each element's outermost atom lies at a depth of 0.0 Å for N and 0.2 Å for B", "note": "The lattice lengths are the unstrained crystal's, and the bare levels the strained film's.", "hse06_gap_eV": 5.79, "r2scan_rvv10_gap_without_spin_orbit_coupling_eV": 4.96, "spin_orbit_coupling_included": false, "bare_ionisation_energy_eV": 8.04, "bare_electron_affinity_eV": 2.25}, "fit": "6 cells of BN(110) on 1 of AgInTe₂(110), with [1-10] along [1-11], in 58.3 Å² and 172 atoms; the film is strained by +3.9% and +1.5% in the plane and −0.4% along its normal", "values": {"valence_offset_eV": -2.4, "conduction_offset_eV": 2.6, "work_of_separation_J_per_m2": 0.26, "shortest_distance_across_A": 2.88, "interface_dipole_eV": 0.4, "alignment": "straddling (type I), with the lower conduction edge in AgInTe₂ and the higher valence edge in AgInTe₂"}, "standard_errors": {}, "definitions": {"valence_offset_eV": "The film's valence edge less the substrate's.", "conduction_offset_eV": "The film's conduction edge less the substrate's.", "work_of_separation_J_per_m2": "The energy to part the interface into two relaxed slabs, with the film still strained.", "shortest_distance_across_A": "The shortest distance between an atom of the substrate and one of the film.", "interface_dipole_eV": "How far joining raises the film's levels against the substrate's, from where a common vacuum level puts them."}, "search": ["the learned potential PET-MAD, with D3's dispersion, relaxed 32 placings, and has a work of separation of 0.26 J/m² for this one", "AgInTe₂ ends, before relaxing and in one cell of its face, in AgInTe₂, AgInTe₂ at 2.3 Å", "BN ends, before relaxing and in one cell of its face, in BN, BN at 1.3 Å, BN at 2.6 Å"], "other_endings": [], "bonding": "shortest distance across 2.88 Å (B–Te, the film's atom first); contacts within 1.17 times their covalent radii and 0.7 Å of both atoms' shortest: none", "structure": {"cell_A": [[7.834, 0.0, 0.0], [-2.446, 7.442, 0.0], [0.0, 0.0, 50.4]], "symbols": "Te Ag In Te Te Ag In Te Te Ag In Te Te Ag In Te Te Ag In Te Te Ag In Te Te Ag In Te Te Ag In Te Te Ag In Te Te Ag In Te B N B N B N B N B N B N B N B N B N B N B N B N B N B N B N B N B N B N B N B N B N B N B N B N B N B N B N B N B N B N B N B N B N B N B N B N B N B N B N B N B N B N B N B N B N B N B N B N B N B N B N B N B N B N B N B N B N B N B N B N B N B N B N B N B N B N", "substrate_atoms": 40, "positions_from_the_learned_potential_A": [[3.86, 2.85, 7.41], [3.36, 0.16, 8.16], [6.21, 4.16, 8.11], [-1.25, 6.55, 6.91], [2.86, 6.51, 9.74], [-2.17, 7.15, 9.43], [2.59, 3.72, 9.73], [0.02, 2.61, 9.74], [-1.17, 6.5, 11.97], [-1.22, 3.72, 11.98], [3.92, 0.0, 11.98], [3.99, 2.81, 12.0], [0.07, 2.81, 14.26], [2.69, 3.72, 14.28], [0.0, 0.0, 14.28], [2.74, 6.5, 14.3], [3.97, 2.77, 16.56], [3.92, 0.0, 16.58], [-1.22, 3.72, 16.58], [-1.15, 6.53, 16.6], [2.77, 6.53, 18.86], [0.0, 0.0, 18.88], [2.69, 3.72, 18.88], [0.05, 2.77, 18.89], [-1.17, 6.5, 21.15], [-1.22, 3.72, 21.17], [3.92, 0.0, 21.17], [3.99, 2.81, 21.19], [0.07, 2.81, 23.45], [2.69, 3.72, 23.47], [0.0, 0.0, 23.47], [2.74, 6.5, 23.49], [3.97, 2.73, 25.73], [1.69, 7.38, 25.92], [6.61, 3.7, 25.8], [-1.01, 6.5, 25.69], [2.61, 6.61, 28.35], [7.43, 0.0, 27.44], [2.33, 4.07, 27.5], [-0.01, 2.71, 28.11], [7.45, 0.25, 43.29], [6.15, 0.91, 43.49], [6.18, 1.92, 42.31], [-0.33, 2.82, 42.3], [-0.31, 3.78, 40.97], [6.16, 0.99, 40.98], [6.18, 1.92, 39.73], [-0.32, 2.85, 39.73], [7.45, 0.06, 38.45], [6.16, 0.99, 38.45], [6.18, 1.92, 37.18], [-0.32, 2.85, 37.18], [-0.31, 3.78, 35.91], [6.16, 0.99, 35.91], [6.18, 1.92, 34.64], [-0.32, 2.85, 34.64], [-0.31, 3.78, 33.4], [6.16, 0.99, 33.38], [6.18, 1.92, 32.07], [-0.33, 2.82, 32.07], [-0.3, 3.96, 31.06], [6.16, 0.92, 30.88], [4.92, 3.97, 43.29], [3.62, 4.63, 43.49], [3.65, 5.64, 42.31], [4.98, 6.54, 42.3], [7.45, 0.06, 40.97], [3.63, 4.71, 40.98], [3.65, 5.64, 39.73], [4.98, 6.57, 39.73], [4.92, 3.78, 38.45], [3.63, 4.71, 38.45], [3.65, 5.64, 37.18], [4.98, 6.57, 37.18], [7.45, 0.06, 35.91], [3.63, 4.71, 35.91], [3.65, 5.64, 34.64], [4.98, 6.57, 34.64], [7.44, 0.06, 33.4], [3.63, 4.71, 33.39], [3.65, 5.64, 32.06], [4.98, 6.54, 32.07], [7.45, 0.25, 31.09], [3.62, 4.6, 30.89], [4.84, 0.25, 43.29], [3.54, 0.91, 43.49], [3.57, 1.92, 42.31], [4.89, 2.82, 42.3], [4.92, 3.78, 40.97], [3.55, 0.99, 40.98], [3.57, 1.92, 39.73], [4.9, 2.85, 39.73], [4.83, 0.06, 38.45], [3.55, 0.99, 38.45], [3.57, 1.92, 37.18], [4.9, 2.85, 37.18], [4.92, 3.78, 35.91], [3.55, 0.99, 35.91], [3.57, 1.92, 34.64], [4.9, 2.85, 34.64], [4.92, 3.78, 33.4], [3.55, 0.98, 33.38], [3.57, 1.91, 32.07], [4.9, 2.81, 32.07], [4.92, 3.96, 31.09], [3.53, 0.92, 30.88], [2.31, 3.97, 43.29], [1.01, 4.63, 43.49], [1.04, 5.64, 42.31], [2.37, 6.54, 42.3], [4.83, 0.06, 40.97], [1.02, 4.71, 40.98], [1.04, 5.64, 39.73], [2.37, 6.57, 39.73], [2.31, 3.78, 38.45], [1.02, 4.71, 38.45], [1.04, 5.64, 37.18], [2.37, 6.57, 37.18], [4.83, 0.06, 35.91], [1.02, 4.71, 35.91], [1.04, 5.64, 34.64], [2.37, 6.57, 34.64], [4.83, 0.06, 33.39], [1.02, 4.71, 33.38], [1.04, 5.64, 32.06], [2.37, 6.54, 32.06], [4.84, 0.23, 31.02], [1.01, 4.62, 30.89], [2.23, 0.25, 43.29], [0.93, 0.91, 43.49], [0.96, 1.92, 42.31], [2.28, 2.82, 42.3], [2.31, 3.78, 40.97], [0.94, 0.99, 40.98], [0.96, 1.92, 39.73], [2.29, 2.85, 39.73], [2.22, 0.06, 38.45], [0.94, 0.99, 38.45], [0.96, 1.92, 37.18], [2.29, 2.85, 37.18], [2.31, 3.78, 35.91], [0.94, 0.99, 35.91], [0.96, 1.92, 34.64], [2.29, 2.85, 34.64], [2.3, 3.78, 33.4], [0.94, 0.99, 33.38], [0.95, 1.92, 32.07], [2.28, 2.81, 32.08], [2.31, 3.96, 31.11], [0.93, 0.9, 30.88], [-0.3, 3.97, 43.29], [6.23, 4.63, 43.49], [-1.57, 5.64, 42.31], [-0.25, 6.54, 42.3], [2.22, 0.06, 40.97], [6.24, 4.71, 40.98], [-1.57, 5.64, 39.73], [-0.24, 6.57, 39.73], [-0.31, 3.78, 38.45], [6.24, 4.71, 38.45], [-1.57, 5.64, 37.18], [-0.24, 6.57, 37.18], [2.22, 0.06, 35.91], [6.24, 4.71, 35.91], [-1.57, 5.64, 34.64], [-0.24, 6.57, 34.64], [2.22, 0.06, 33.4], [6.24, 4.71, 33.38], [-1.57, 5.64, 32.06], [-0.24, 6.54, 32.06], [2.23, 0.25, 31.08], [6.23, 4.63, 30.87]], "relaxed_positions_A": [[3.86, 2.85, 7.41], [3.36, 0.16, 8.16], [6.21, 4.16, 8.11], [-1.25, 6.55, 6.91], [2.86, 6.51, 9.74], [-2.17, 7.15, 9.43], [2.59, 3.72, 9.73], [0.02, 2.61, 9.74], [-1.17, 6.5, 11.97], [-1.22, 3.72, 11.98], [3.92, 0.0, 11.98], [3.99, 2.81, 12.0], [0.07, 2.81, 14.26], [2.69, 3.72, 14.28], [0.0, 0.0, 14.28], [2.74, 6.5, 14.3], [3.97, 2.77, 16.56], [3.92, 0.0, 16.58], [-1.22, 3.72, 16.58], [-1.15, 6.53, 16.6], [2.77, 6.53, 18.86], [0.0, 0.0, 18.88], [2.69, 3.72, 18.88], [0.05, 2.77, 18.89], [-1.17, 6.5, 21.15], [-1.22, 3.72, 21.17], [3.92, 0.0, 21.17], [3.99, 2.81, 21.19], [0.07, 2.81, 23.45], [2.69, 3.72, 23.47], [0.0, 0.0, 23.47], [2.74, 6.5, 23.49], [3.97, 2.73, 25.72], [1.68, 7.37, 25.9], [6.6, 3.73, 25.78], [-1.02, 6.52, 25.7], [2.64, 6.64, 28.34], [7.41, 0.1, 27.38], [2.35, 4.09, 27.5], [-0.01, 2.75, 28.09], [7.46, 0.23, 43.3], [6.16, 0.89, 43.5], [6.19, 1.9, 42.33], [-0.32, 2.8, 42.31], [-0.3, 3.77, 40.98], [6.17, 0.97, 41.0], [6.19, 1.9, 39.74], [-0.31, 2.83, 39.74], [7.45, 0.04, 38.47], [6.17, 0.97, 38.47], [6.19, 1.9, 37.2], [-0.31, 2.83, 37.2], [-0.3, 3.76, 35.93], [6.17, 0.97, 35.93], [6.19, 1.9, 34.66], [-0.31, 2.83, 34.66], [-0.3, 3.77, 33.4], [6.18, 0.97, 33.4], [6.18, 1.91, 32.07], [-0.33, 2.81, 32.08], [-0.3, 3.94, 31.06], [6.16, 0.93, 30.88], [4.93, 3.96, 43.3], [3.63, 4.61, 43.5], [3.66, 5.62, 42.33], [4.99, 6.52, 42.31], [7.46, 0.04, 40.98], [3.64, 4.69, 41.0], [3.66, 5.62, 39.74], [4.99, 6.55, 39.74], [4.93, 3.76, 38.47], [3.64, 4.69, 38.47], [3.66, 5.62, 37.2], [4.99, 6.55, 37.2], [7.45, 0.04, 35.93], [3.64, 4.69, 35.93], [3.66, 5.62, 34.66], [4.99, 6.55, 34.66], [7.45, 0.05, 33.4], [3.64, 4.7, 33.4], [3.65, 5.64, 32.06], [4.98, 6.53, 32.07], [7.45, 0.24, 31.08], [3.62, 4.6, 30.9], [4.85, 0.23, 43.3], [3.55, 0.89, 43.5], [3.58, 1.9, 42.33], [4.9, 2.8, 42.31], [4.93, 3.77, 40.98], [3.56, 0.97, 41.0], [3.58, 1.9, 39.74], [4.91, 2.83, 39.74], [4.84, 0.04, 38.47], [3.56, 0.97, 38.47], [3.58, 1.9, 37.2], [4.91, 2.83, 37.2], [4.93, 3.76, 35.93], [3.56, 0.97, 35.93], [3.58, 1.9, 34.66], [4.91, 2.83, 34.66], [4.92, 3.77, 33.41], [3.55, 0.97, 33.4], [3.58, 1.9, 32.07], [4.9, 2.81, 32.09], [4.92, 3.95, 31.1], [3.53, 0.92, 30.88], [2.32, 3.96, 43.3], [1.02, 4.61, 43.5], [1.05, 5.62, 42.33], [2.38, 6.52, 42.31], [4.84, 0.04, 40.98], [1.03, 4.69, 41.0], [1.05, 5.62, 39.74], [2.38, 6.55, 39.74], [2.32, 3.76, 38.47], [1.03, 4.69, 38.47], [1.05, 5.62, 37.2], [2.38, 6.55, 37.2], [4.84, 0.04, 35.93], [1.03, 4.69, 35.93], [1.05, 5.62, 34.66], [2.38, 6.55, 34.66], [4.84, 0.05, 33.39], [1.03, 4.7, 33.4], [1.05, 5.64, 32.06], [2.37, 6.54, 32.07], [4.84, 0.22, 31.02], [1.02, 4.62, 30.9], [2.24, 0.23, 43.3], [0.94, 0.89, 43.5], [0.97, 1.9, 42.33], [2.29, 2.8, 42.31], [2.32, 3.77, 40.98], [0.95, 0.97, 41.0], [0.97, 1.9, 39.74], [2.3, 2.83, 39.74], [2.23, 0.04, 38.47], [0.95, 0.97, 38.47], [0.97, 1.9, 37.2], [2.3, 2.83, 37.2], [2.32, 3.76, 35.93], [0.95, 0.97, 35.93], [0.97, 1.9, 34.66], [2.3, 2.83, 34.66], [2.31, 3.78, 33.41], [0.95, 0.98, 33.4], [0.96, 1.92, 32.07], [2.29, 2.8, 32.09], [2.31, 3.94, 31.1], [0.93, 0.9, 30.88], [-0.29, 3.96, 43.3], [6.24, 4.61, 43.5], [-1.56, 5.62, 42.33], [-0.24, 6.52, 42.31], [2.23, 0.04, 40.98], [6.25, 4.69, 41.0], [-1.56, 5.62, 39.74], [-0.23, 6.55, 39.74], [-0.3, 3.76, 38.47], [6.25, 4.69, 38.47], [-1.56, 5.62, 37.2], [-0.23, 6.55, 37.2], [2.23, 0.04, 35.93], [6.25, 4.69, 35.93], [-1.56, 5.62, 34.66], [-0.23, 6.55, 34.66], [2.22, 0.05, 33.41], [6.25, 4.7, 33.4], [-1.57, 5.64, 32.06], [-0.24, 6.53, 32.07], [2.23, 0.24, 31.08], [6.23, 4.62, 30.89]], "largest_force_eV_per_A": 0.246}, "run_times": ["structure search with the learned potential PET-MAD and D3 (172 atoms): 659 s on 16 vCPUs (AMD EPYC).", "r²SCAN+rVV10 potentials and edges of a bulk crystal in our DFT code, 2 runs (2 to 8 atoms): 5 to 6 s each on 16 vCPUs (AMD EPYC).", "HSE06 band edges of a bulk crystal in our DFT code, 2 runs (2 to 8 atoms): 6 to 16 s each on 16 vCPUs (AMD EPYC).", "r²SCAN+rVV10 relaxation of a slab in our DFT code, 3 runs (40 to 172 atoms): 75 to 1,549 s each on 16 vCPUs (AMD EPYC, Intel Xeon).", "r²SCAN+rVV10 single point of a slab in our DFT code, 3 runs (40 to 172 atoms): 42 to 471 s each on 16 vCPUs (AMD EPYC)."]}